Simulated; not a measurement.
{"material": "P-62m TaN(11-20) on Fm-3m PbS(100)", "family": "metals on semiconductors and insulators", "design": {"substrate": "PbS", "film": "TaN", "fit": 1}, "method": "One abrupt interface between two stoichiometric slabs in vacuum, at 0 K, with the film strained to the substrate. Indices are on the axes of each space group's standard setting. Each crystal was relaxed beforehand in r²SCAN+rVV10 in VASP. The learned potential PET-MAD ranked its faces and endings, and with D3 chose the arrangement, and but for magnetic metals and some other magnets set the film's thinning and inner displacements and each slab's far face, which DFT holds as they are. r²SCAN+rVV10 in our DFT code (PAW, 480 eV, dipole correction) relaxed up to 6 Å on each side of the interface, and the same atoms of each slab alone, for up to three pairs of endings. The values are those of the pair with the highest work of separation less the cost of its two cuts, which is the potential's less what the bare slabs gain in DFT. That pair's bare film is then compared, by its shape, with a table, made once beforehand, of the substrates that this library's calculations relaxed for the same cut of its face. Here the most like of them lies clearly above the lowest in a cell that tiles this one, of those with no more paired anions. So the film is also started from that lowest slab, strained to fit, and relaxed and run in the same way as the search's. It ends 0.32 J/m² lower, so the work of separation, the film's bare levels and the dipole are that film's. Band edges are those of the unstrained bulk crystals in HSE06, plus any spin–orbit shift, lined up by the atoms' potentials in each slab's middle, and followed to the interface along any field there. The spin–orbit shifts of PbS are HSE06's own, on that build. They're how far the whole zone's edges move, against the mean potential, when the coupling is turned on.", "check_against_measurements": {"summary": "The barriers were compared with published measurements on 249 pairs, whatever face was measured and with a pair's two barriers related by its measured gap, and were 0.45 eV off for electrons and 0.53 for holes (root mean square), with the largest misses on wide gaps. Their differences between two substrates under one metal beat predicting none, though for electrons only narrowly without the gaps of over 5 eV, but those between two metals on one substrate didn't: they were 0.44 eV off against 0.38, though 70% of those measured at 0.2 eV or more had the right sign. The works were compared with those of 62 pairs, mostly from liquid drops on ceramics or glass and then raised by 28% (the median by which the solid metals' calculated surface energies exceed their liquids' measured surface tensions), and were 0.76 J/m² too high on average, most of all on nitrides, SiC and diamond, and their differences were worse than predicting none (1.04 against 0.54 J/m²). The dipole is unchecked. Where two metals' barriers were calculated to differ by 0.65 eV or more, the measured difference was typically a third of that, so a ranking of metals is the calculation's, and may not hold in real contacts. The 25 electron barriers that were calculated at 0.6 eV or less, with 1.5 eV or more for holes, were 0.5 eV too low on average. About a fifth of the library was added after this comparison: most of its magnets, ordered alloys and semimetals, every crystal of over 24 atoms, and those with Pr, Nd or a noble gas. Eleven electron barriers with those metals, seven of them Cr's, were then 0.77 eV off, or 0.43 without Cr on BN, which was 2.2 eV too low. Three more were stopped unfinished.", "properties": {"electron barrier": {"bar": "missed, with an error in a change of substrate of 0.63 eV, against a bar of 0.40 and 1.31 for predicting no change", "least_change_taken_as_resolved": "0.65 eV"}, "hole barrier": {"bar": "missed, with an error in a change of substrate of 0.80 eV, against a bar of 0.40 and 1.71 for predicting no change", "least_change_taken_as_resolved": "0.8 eV"}}, "failed": {"a barrier's change between two metals on one substrate": "an error of 0.44 eV, against a bar of 0.40 and 0.38 for predicting no change", "work of separation": "an error in a change of 1.04 J/m², against a bar of 0.45 and 0.54 for predicting no change"}}, "known_limit": "Against measurements of liquid metals on crystals with a gap, this method's works of separation did worse than predicting no change. They are those of ideal, clean faces, and can be many times the measured ones, above all on diamond, SiC and nitrides. Our DFT code often warns that a k-mesh, which is shifted off Γ, lacks the crystal's symmetry. For 107 bulk crystals with that warning, the HSE06 gaps were within 0.1 eV of VASP's. Its effect on the slabs is untested.", "warnings": ["Nothing tests how far the two crystals would react in time, or whether this interface could be grown. Other faces, endings or oxygen contents can give very different values."], "caution": "Some of these results are doubtful; see the notes after them.", "substrate": {"formula": "PbS", "space_group": "Fm-3m", "lattice_lengths_A": [5.944, 5.944, 5.944], "face": "(100)", "cells_in_the_ending": 1, "outer_planes_before_relaxing": "PbS, PbS at 3.0 Å", "on_the_relaxed_bare_face": "each element's outermost atom lies at a depth of 0.0 Å for Pb and 0.0 Å for S", "hse06_gap_eV": 0.3, "r2scan_rvv10_gap_without_spin_orbit_coupling_eV": 0.59, "spin_orbit_coupling_included": true, "bare_ionisation_energy_eV": 4.4, "bare_electron_affinity_eV": 4.1}, "film": {"formula": "TaN", "space_group": "P-62m", "lattice_lengths_A": [5.193, 5.193, 2.905], "face": "(11-20)", "cells_in_the_ending": 1, "outer_planes_before_relaxing": "N₂, N at 0.5 Å, Ta₃ at 1.0 Å, N₂ at 2.6 Å", "on_the_relaxed_bare_face": "each element's outermost atom lies at a depth of 0.0 Å for N and 0.6 Å for Ta", "note": "The lattice lengths are the unstrained crystal's, and the bare levels the strained film's.", "bare_work_function_eV": 5.13}, "fit": "2 cells of TaN(11-20) on 3 of PbS(100), with [0001] along [001], in 53.0 Å² and 108 atoms; the film is strained by +2.3% and −0.9% in the plane and −0.1% along its normal", "values": {"electron_barrier_eV": null, "hole_barrier_eV": null, "work_of_separation_J_per_m2": null, "shortest_distance_across_A": 2.95, "interface_dipole_eV": null}, "standard_errors": {"electron_barrier_eV": null, "hole_barrier_eV": null, "interface_dipole_eV": null}, "definitions": {"electron_barrier_eV": "The substrate's conduction edge less the Fermi level.", "hole_barrier_eV": "The Fermi level less the substrate's valence edge.", "work_of_separation_J_per_m2": "The energy to part the interface into two relaxed slabs, with the film still strained.", "shortest_distance_across_A": "The shortest distance between an atom of the substrate and one of the film.", "interface_dipole_eV": "How far joining raises the film's levels against the substrate's, from where a common vacuum level puts them.", "standard_errors": "Rough allowances for tied endings, a field in a slab, charge in r²SCAN's bands or a semimetal's gap on the k-mesh. They aren't statistical, and leave out the method's own error."}, "search": ["PbS ends, before relaxing and in one cell of its face, in PbS, PbS at 3.0 Å", "TaN ends, before relaxing and in one cell of its face, in N₂, N at 0.5 Å, Ta₃ at 1.0 Å, N₂ at 2.6 Å"], "other_endings": [], "bonding": "shortest distance across 2.95 Å (N–Pb, the film's atom first); contacts within 1.17 times their covalent radii and 0.7 Å of both atoms' shortest: Ta–Pb 7.5 per nm² at 3.32–3.65 Å", "structure": {"cell_A": [[4.203, 4.203, 0.0], [-8.407, 4.203, 0.0], [0.0, 0.0, 48.0]], "symbols": "Pb S Pb S Pb S Pb S Pb S Pb S Pb S Pb S Pb S Pb S Pb S Pb S Pb S Pb S Pb S Pb S Pb S Pb S Pb S Pb S Pb S Pb S Pb S Pb S Ta Ta Ta N N N Ta Ta Ta N N N Ta Ta Ta N N N Ta Ta Ta N N N Ta Ta Ta N N N Ta Ta Ta N N N Ta Ta Ta N N N Ta Ta Ta N N N Ta Ta Ta N N N Ta Ta Ta N N N", "substrate_atoms": 48, "positions_from_the_learned_potential_A": [[-2.1, 6.31, 6.64], [-4.2, 4.21, 6.68], [-4.2, 4.2, 9.46], [-2.1, 6.3, 9.41], [-2.1, 6.3, 12.57], [-4.2, 4.2, 12.57], [-4.2, 4.2, 15.54], [-2.1, 6.3, 15.54], [-2.1, 6.3, 18.51], [-4.2, 4.2, 18.51], [-4.2, 4.2, 21.48], [-2.1, 6.3, 21.48], [-2.12, 6.32, 24.56], [-4.2, 4.2, 24.57], [-4.09, 4.1, 27.5], [-2.15, 6.35, 27.27], [-6.3, 6.31, 6.64], [0.01, 0.01, 6.68], [-4.2, 8.4, 9.46], [-6.3, 6.3, 9.41], [2.1, 2.1, 12.57], [0.0, 0.0, 12.57], [-0.0, 0.0, 15.54], [2.1, 2.1, 15.54], [2.1, 2.1, 18.51], [-0.0, 0.0, 18.51], [-0.0, 0.0, 21.48], [-6.3, 6.3, 21.48], [2.09, 2.11, 24.59], [-0.0, 0.01, 24.52], [-4.08, 8.3, 27.51], [2.01, 2.18, 27.3], [-2.1, 2.1, 6.64], [0.01, 4.21, 6.68], [0.0, 4.2, 9.46], [-2.1, 2.1, 9.41], [-2.1, 2.1, 12.57], [-0.0, 4.2, 12.57], [-0.0, 4.2, 15.54], [-2.1, 2.1, 15.54], [-2.1, 2.1, 18.51], [-0.0, 4.2, 18.51], [-0.0, 4.2, 21.48], [-2.1, 2.1, 21.48], [-2.09, 2.09, 24.58], [-0.01, 4.22, 24.59], [0.05, 4.17, 27.47], [-2.14, 2.12, 27.31], [-5.44, 3.31, 41.36], [1.9, 2.28, 40.97], [-0.18, 4.36, 40.97], [1.91, 4.37, 41.13], [-4.46, 6.53, 40.17], [-4.33, 2.2, 40.16], [1.91, 4.37, 38.74], [-1.25, 5.43, 38.57], [-5.44, 5.42, 38.57], [-5.45, 3.32, 38.01], [0.71, 5.57, 37.61], [3.11, 3.17, 37.61], [-5.45, 3.32, 36.02], [1.91, 2.27, 36.01], [-0.19, 4.37, 36.01], [1.91, 4.37, 35.46], [-4.58, 6.64, 34.98], [-0.01, 6.31, 34.98], [1.91, 4.37, 33.4], [-1.24, 5.43, 33.42], [-5.44, 5.41, 33.42], [-5.45, 3.32, 32.81], [0.67, 5.63, 32.43], [-5.25, 7.31, 32.43], [-5.44, 3.33, 30.78], [1.96, 2.22, 30.76], [-0.22, 4.4, 30.82], [1.9, 4.36, 30.4], [-4.57, 6.69, 29.92], [-0.0, 6.27, 29.92], [-3.34, 5.42, 41.36], [-0.2, 0.18, 40.97], [-2.29, 2.26, 40.97], [-0.19, 2.27, 41.13], [-6.56, 4.43, 40.17], [-2.23, 4.31, 40.16], [-0.19, 2.27, 38.74], [-3.35, 3.32, 38.57], [-3.34, 7.52, 38.57], [-3.35, 5.42, 38.01], [-1.4, 3.47, 37.61], [1.01, 1.07, 37.61], [-3.34, 5.42, 36.02], [-0.19, 0.16, 36.01], [-2.3, 2.27, 36.01], [-0.19, 2.27, 35.46], [-6.68, 4.53, 34.98], [-2.11, 4.2, 34.98], [-0.19, 2.27, 33.4], [-3.34, 3.32, 33.42], [-3.34, 7.51, 33.43], [-3.34, 5.42, 32.82], [-1.45, 3.52, 32.43], [-7.33, 5.22, 32.43], [-3.35, 5.42, 30.78], [-0.16, 0.14, 30.83], [-2.33, 2.31, 30.77], [-0.18, 2.28, 30.4], [-6.72, 4.54, 29.92], [-2.09, 4.19, 29.92]], "relaxed_positions_A": [[-2.1, 6.31, 6.64], [-4.2, 4.21, 6.68], [-4.2, 4.2, 9.46], [-2.1, 6.3, 9.41], [-2.1, 6.3, 12.57], [-4.2, 4.2, 12.57], [-4.2, 4.2, 15.54], [-2.1, 6.3, 15.54], [-2.1, 6.3, 18.51], [-4.2, 4.2, 18.51], [-4.2, 4.2, 21.48], [-2.1, 6.3, 21.48], [-2.12, 6.33, 24.54], [-4.23, 4.22, 24.63], [-4.11, 4.13, 27.5], [-2.17, 6.36, 27.28], [-6.3, 6.31, 6.64], [0.01, 0.01, 6.68], [-4.2, 8.4, 9.46], [-6.3, 6.3, 9.41], [2.1, 2.1, 12.57], [0.0, 0.0, 12.57], [0.0, 0.0, 15.54], [2.1, 2.1, 15.54], [2.1, 2.1, 18.51], [0.0, 0.0, 18.51], [0.0, 0.0, 21.48], [-6.3, 6.3, 21.48], [2.1, 2.11, 24.56], [-0.02, 0.02, 24.58], [-4.1, 8.33, 27.46], [2.01, 2.18, 27.31], [-2.1, 2.1, 6.64], [0.01, 4.21, 6.68], [0.0, 4.2, 9.46], [-2.1, 2.1, 9.41], [-2.1, 2.1, 12.57], [0.0, 4.2, 12.57], [0.0, 4.2, 15.54], [-2.1, 2.1, 15.54], [-2.1, 2.1, 18.51], [0.0, 4.2, 18.51], [0.0, 4.2, 21.48], [-2.1, 2.1, 21.48], [-2.11, 2.11, 24.56], [-0.03, 4.23, 24.61], [0.05, 4.18, 27.43], [-2.16, 2.14, 27.32], [-5.42, 3.29, 41.34], [1.92, 2.26, 40.94], [-0.16, 4.34, 40.94], [1.93, 4.35, 41.11], [-4.44, 6.51, 40.14], [-4.31, 2.18, 40.13], [1.93, 4.35, 38.71], [-1.23, 5.4, 38.54], [-5.42, 5.39, 38.55], [-5.43, 3.3, 37.99], [0.73, 5.55, 37.59], [3.13, 3.15, 37.59], [-5.42, 3.3, 36.0], [1.93, 2.24, 35.98], [-0.17, 4.35, 35.98], [1.93, 4.35, 35.43], [-4.55, 6.61, 34.96], [0.01, 6.28, 34.96], [1.93, 4.35, 33.38], [-1.21, 5.4, 33.39], [-5.43, 5.4, 33.39], [-5.42, 3.3, 32.84], [0.7, 5.59, 32.39], [-5.24, 7.3, 32.39], [-5.43, 3.29, 30.79], [1.96, 2.22, 30.7], [-0.2, 4.38, 30.75], [1.93, 4.34, 30.27], [-4.53, 6.64, 29.9], [0.0, 6.27, 29.89], [-3.32, 5.39, 41.34], [-0.18, 0.16, 40.94], [-2.26, 2.24, 40.94], [-0.17, 2.25, 41.11], [-6.54, 4.41, 40.14], [-2.21, 4.28, 40.13], [-0.17, 2.25, 38.71], [-3.33, 3.3, 38.54], [-3.32, 7.5, 38.55], [-3.32, 5.4, 37.99], [-1.37, 3.45, 37.59], [1.03, 1.04, 37.59], [-3.32, 5.4, 36.0], [-0.17, 0.14, 35.98], [-2.27, 2.25, 35.98], [-0.17, 2.24, 35.43], [-6.65, 4.51, 34.96], [-2.09, 4.18, 34.96], [-0.17, 2.24, 33.38], [-3.31, 3.29, 33.39], [-3.33, 7.5, 33.39], [-3.32, 5.4, 32.84], [-1.41, 3.48, 32.38], [-7.33, 5.22, 32.39], [-3.32, 5.4, 30.8], [-0.15, 0.12, 30.77], [-2.29, 2.27, 30.7], [-0.16, 2.25, 30.27], [-6.66, 4.5, 29.89], [-2.09, 4.17, 29.89]], "largest_force_eV_per_A": 0.037}, "notes_on_the_results": {"warnings": ["Spin–orbit coupling may close or invert PbS's gap, so its edges may be out by a few tenths of an eV.", "The Fermi level has reached r²SCAN's own valence band, whose carriers hold it back, so the barriers are less sure. The edges are read just behind the relaxed atoms.", "Alone, the slab of TaN has rearranged, moving an atom of Ta by 1.5 Å. Its bare levels are that slab's, and the work is measured against it.", "The joined cell is the search's own, and wasn't started again from the lower bare film, so it may not be the lowest. A lower one would have a higher work, and could have another line-up and dipole.", "The comparison with measurements had each search's own bare slabs and joined cell, so it doesn't test a work that is found this way.", "The comparison with measurements had no search of the whole zone, and took every spin–orbit shift from r²SCAN, so it doesn't test how the edges of PbS are found here."], "why_null": "Values of work_of_separation_J_per_m2, electron_barrier_eV, hole_barrier_eV and interface_dipole_eV that aren't known to be sound are left out."}, "run_times": ["structure search with the learned potential PET-MAD and D3 (108 atoms): 163 s on 16 vCPUs (AMD EPYC).", "r²SCAN+rVV10 potentials and edges of a bulk crystal in our DFT code (2 atoms): 5 s on 16 vCPUs (AMD EPYC).", "HSE06 band edges of a bulk crystal in our DFT code (2 atoms): 8 s on 16 vCPUs (AMD EPYC).", "r²SCAN+rVV10 relaxation of a slab in our DFT code, 3 runs (48 to 108 atoms): 27 to 378 s each on 16 vCPUs (AMD EPYC, Intel Xeon).", "r²SCAN+rVV10 single point of a slab in our DFT code, 3 runs (48 to 108 atoms): 49 to 598 s each on 16 vCPUs (AMD EPYC, Intel Xeon).", "r²SCAN+rVV10 relaxation of the film that starts from the table's slab in our DFT code (60 atoms): 92 s on 16 vCPUs (Intel Xeon).", "r²SCAN+rVV10 single point of the film that starts from the table's slab in our DFT code (60 atoms): 46 s on 16 vCPUs (Intel Xeon).", "HSE06 band edges of PbS, at listed points and over the zone, in our DFT code (2 atoms): 9 s on 16 vCPUs (AMD EPYC).", "HSE06 band edges of PbS over the zone, without and with spin–orbit coupling, each started from r²SCAN, in our DFT code (2 atoms): 54 s on 16 vCPUs (Intel Xeon)."]}